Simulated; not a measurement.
{"material": "P6₂22 CrSi₂(10-10) on Pm-3m TlBr(110)", "family": "junctions of semiconductors and insulators", "design": {"substrate": "TlBr", "film": "CrSi2", "fit": 1}, "method": "One abrupt interface between two stoichiometric slabs in vacuum, at 0 K, with the film strained to the substrate. Indices are on the axes of each space group's standard setting. Each crystal was relaxed beforehand in r²SCAN+rVV10 in VASP. The learned potential PET-MAD ranked its faces and endings, and with D3 chose the arrangement, and but for magnetic metals and some other magnets set the film's thinning and inner displacements and each slab's far face, which DFT holds as they are. r²SCAN+rVV10 in our DFT code (PAW, 480 eV, dipole correction) relaxed up to 6 Å on each side of the interface, and the same atoms of each slab alone, for up to three pairs of endings. The values are those of the pair with the highest work of separation less the cost of its two cuts, which is the potential's less what the bare slabs gain in DFT. Band edges are those of the unstrained bulk crystals in HSE06, plus any spin–orbit shift, lined up by the atoms' potentials in each slab's middle, and followed to the interface along any field there. The spin–orbit shifts of TlBr are HSE06's own, on that build. They're how far the whole zone's edges move, against the mean potential, when the coupling is turned on.", "check_against_measurements": {"summary": "The valence offsets were compared with published measurements on 103 pairs, whatever face was measured, and the conduction offsets on 40, many of them derived from measured gaps. They were 0.91 and 0.93 eV off (root mean square). Half of the valence offsets were within 0.38 eV, but 19 missed by over 1 eV, and the worst by 3.9 eV. Sorted afterwards, those with a face that is said to be made neutral by a partly filled plane, or with a warning of a field, did no better than predicting no change, and those with a gap of over 6 eV were about 1.2 eV off. The work and the dipole are unchecked. About a fifth of the library was added after this comparison: most of its magnets, ordered alloys and semimetals, every crystal of over 24 atoms, and those with Pr, Nd or a noble gas.", "properties": {"valence offset": {"bar": "missed, with a mean error in a change of 0.92 eV, against a bar of 0.35 and 1.76 for predicting no change", "least_change_taken_as_resolved": "0.95 eV"}, "conduction offset": {"bar": "missed, with a mean error in a change of 0.70 eV, against a bar of 0.35 and 1.42 for predicting no change", "least_change_taken_as_resolved": "0.95 eV"}}}, "warnings": ["Nothing tests how far the two crystals would react in time, or whether this interface could be grown. Other faces, endings or oxygen contents can give very different values."], "caution": "Some of these results are doubtful; see the notes after them.", "substrate": {"formula": "TlBr", "space_group": "Pm-3m", "lattice_lengths_A": [3.952, 3.952, 3.952], "face": "(110)", "cells_in_the_ending": 1, "outer_planes_before_relaxing": "TlBr, TlBr at 2.8 Å", "on_the_relaxed_bare_face": "each element's outermost atom lies at a depth of 0.0 Å for Br and 0.1 Å for Tl", "hse06_gap_eV": 1.81, "r2scan_rvv10_gap_without_spin_orbit_coupling_eV": 2.19, "spin_orbit_coupling_included": true, "bare_ionisation_energy_eV": 5.89, "bare_electron_affinity_eV": 4.09}, "film": {"formula": "CrSi2", "space_group": "P6_222", "lattice_lengths_A": [4.361, 4.361, 6.31], "face": "(10-10)", "cells_in_the_ending": 1, "outer_planes_before_relaxing": "Cr, Si at 0.6 Å, Si₂ at 1.3 Å, Cr at 1.9 Å (the cut goes through a plane of Cr₂, and leaves it partly filled, with Cr)", "on_the_relaxed_bare_face": "each element's outermost atom lies at a depth of 0.0 Å for Cr and 0.4 Å for Si", "note": "The lattice lengths are the unstrained crystal's, and the bare levels the strained film's.", "hse06_gap_eV": 1.38, "r2scan_rvv10_gap_without_spin_orbit_coupling_eV": 0.57, "spin_orbit_coupling_included": false, "bare_ionisation_energy_eV": 4.1, "bare_electron_affinity_eV": 2.72}, "fit": "3 cells of CrSi₂(10-10) on 4 of TlBr(110), with [1-21-3] along [001], in 88.4 Å² and 218 atoms; the film is strained by +4.7% and +2.3% in the plane and −1.0% along its normal", "values": {"valence_offset_eV": null, "conduction_offset_eV": null, "work_of_separation_J_per_m2": null, "shortest_distance_across_A": 2.37, "interface_dipole_eV": null, "alignment": null}, "standard_errors": {}, "definitions": {"valence_offset_eV": "The film's valence edge less the substrate's.", "conduction_offset_eV": "The film's conduction edge less the substrate's.", "work_of_separation_J_per_m2": "The energy to part the interface into two relaxed slabs, with the film still strained.", "shortest_distance_across_A": "The shortest distance between an atom of the substrate and one of the film.", "interface_dipole_eV": "How far joining raises the film's levels against the substrate's, from where a common vacuum level puts them."}, "search": ["TlBr ends, before relaxing and in one cell of its face, in TlBr, TlBr at 2.8 Å", "CrSi₂ ends, before relaxing and in one cell of its face, in Cr, Si at 0.6 Å, Si₂ at 1.3 Å, Cr at 1.9 Å (the cut goes through a plane of Cr₂, and leaves it partly filled, with Cr)", "CrSi₂ is chiral, and the search may have laid it in either hand"], "other_endings": [], "bonding": "shortest distance across 2.37 Å (Cr–Br, the film's atom first); contacts within 1.17 times their covalent radii and 0.7 Å of both atoms' shortest: Cr–Br 5.7 per nm² at 2.37–2.89 Å, Si–Tl 1.1 per nm² at 2.95 Å", "structure": {"cell_A": [[7.905, 0.0, 0.0], [0.0, 11.179, 0.0], [0.0, 0.0, 56.0]], "symbols": "Tl Br Tl Br Tl Br Tl Br Tl Br Tl Br Tl Br Tl Br Tl Br Tl Br Tl Br Tl Br Tl Br Tl Br Tl Br Tl Br Tl Br Tl Br Tl Br Tl Br Tl Br Tl Br Tl Br Tl Br Tl Br Tl Br Tl Br Tl Br Cr Si Si Si Cr Si Si Si Cr Cr Si Si Si Cr Si Si Si Cr Cr Si Si Si Cr Si Si Si Cr Cr Si Si Si Cr Si Si Si Cr Cr Si Si Si Cr Si Si Si Cr Cr Si Si Si Cr Si Si Si Cr Cr Si Si Si Cr Si Si Si Cr Cr Si Si Si Cr Si Si Si Cr Cr Si Si Si Cr Si Si Si Cr Cr Si Si Si Cr Si Si Si Cr Cr Si Si Si Cr Si Si Si Cr Cr Si Si Si Cr Si Si Si Cr Cr Si Si Si Cr Si Si Si Cr Cr Si Si Si Cr Si Si Si Cr Cr Si Si Si Cr Si Si Si Cr Cr Si Si Si Cr Si Si Si Cr Cr Si Si Si Cr Si Si Si Cr Cr Si Si Si Cr Si Si Si Cr", "substrate_atoms": 56, "positions_from_the_learned_potential_A": [[7.89, 5.58, 7.34], [1.96, 2.8, 7.34], [7.9, 2.8, 10.09], [1.97, 5.59, 10.08], [0.0, 0.0, 12.96], [1.98, 2.79, 12.96], [0.0, 2.79, 15.75], [1.98, 0.0, 15.75], [0.0, 0.0, 18.55], [1.98, 2.79, 18.55], [7.86, 3.0, 21.18], [1.95, 0.02, 21.22], [0.31, 0.79, 23.94], [3.4, 1.49, 24.36], [7.89, 11.17, 7.34], [1.96, 8.39, 7.34], [7.9, 8.39, 10.09], [1.97, 0.0, 10.08], [0.0, 5.59, 12.96], [1.98, 8.38, 12.96], [0.0, 8.38, 15.75], [1.98, 5.59, 15.75], [0.0, 5.59, 18.55], [1.98, 8.38, 18.55], [0.03, 8.29, 21.39], [2.01, 5.53, 21.41], [1.46, 4.09, 24.53], [2.29, 9.12, 24.26], [3.94, 5.58, 7.34], [5.91, 2.8, 7.34], [3.95, 2.8, 10.09], [5.92, 5.59, 10.08], [3.95, 0.0, 12.96], [5.93, 2.79, 12.96], [3.95, 2.79, 15.75], [5.93, 0.0, 15.75], [3.95, 0.0, 18.55], [5.93, 2.79, 18.55], [4.02, 2.74, 21.36], [5.94, 11.13, 21.48], [5.48, 10.14, 25.27], [6.06, 3.53, 24.95], [3.94, 11.17, 7.34], [5.91, 8.39, 7.34], [3.95, 8.39, 10.09], [5.92, 0.0, 10.08], [3.95, 5.59, 12.96], [5.93, 8.38, 12.96], [3.95, 8.38, 15.75], [5.93, 5.59, 15.75], [3.95, 5.59, 18.55], [5.93, 8.38, 18.55], [3.99, 8.41, 21.26], [5.88, 5.57, 21.24], [4.12, 6.26, 24.99], [7.57, 6.62, 24.33], [4.76, 10.15, 48.66], [7.06, 9.79, 48.26], [0.27, 7.58, 47.68], [6.13, 0.85, 47.73], [5.85, 7.94, 46.94], [4.75, 10.2, 46.38], [1.66, 9.5, 46.39], [7.17, 9.86, 45.77], [6.05, 0.86, 45.1], [0.36, 7.68, 45.09], [5.84, 7.99, 44.52], [1.67, 9.56, 43.86], [4.74, 10.16, 43.86], [7.16, 9.86, 43.24], [6.06, 0.86, 42.64], [0.35, 7.67, 42.64], [5.84, 7.99, 41.99], [4.73, 10.17, 41.38], [1.67, 9.54, 41.38], [7.15, 9.85, 40.77], [0.34, 7.69, 40.11], [6.06, 0.84, 40.11], [5.84, 7.99, 39.51], [4.74, 10.18, 38.9], [1.67, 9.54, 38.9], [7.15, 9.86, 38.25], [6.05, 0.85, 37.64], [0.35, 7.68, 37.64], [5.84, 7.99, 37.03], [1.66, 9.56, 36.38], [4.74, 10.16, 36.37], [7.16, 9.86, 35.77], [6.06, 0.86, 35.16], [0.35, 7.67, 35.16], [5.84, 7.99, 34.51], [4.73, 10.17, 33.9], [1.67, 9.54, 33.9], [7.15, 9.85, 33.29], [0.34, 7.69, 32.64], [6.06, 0.84, 32.64], [5.84, 7.99, 32.05], [4.75, 10.18, 31.42], [1.66, 9.53, 31.42], [7.16, 9.86, 30.76], [6.06, 0.86, 30.19], [0.35, 7.67, 30.17], [5.83, 8.02, 29.54], [1.69, 9.58, 28.87], [4.71, 10.17, 28.89], [7.11, 9.86, 28.34], [6.08, 0.85, 27.65], [0.37, 7.74, 27.53], [0.6, 0.36, 27.01], [1.7, 9.49, 26.5], [7.4, 2.69, 48.66], [1.79, 2.34, 48.26], [2.9, 0.13, 47.68], [0.86, 4.58, 47.73], [0.58, 0.49, 46.94], [7.38, 2.75, 46.38], [4.3, 2.04, 46.39], [1.9, 2.4, 45.77], [0.78, 4.58, 45.1], [2.99, 0.23, 45.09], [0.57, 0.54, 44.52], [4.3, 2.1, 43.86], [7.37, 2.7, 43.86], [1.89, 2.4, 43.24], [0.79, 4.59, 42.64], [2.98, 0.22, 42.64], [0.57, 0.54, 41.99], [7.37, 2.72, 41.38], [4.3, 2.09, 41.38], [1.88, 2.4, 40.77], [2.98, 0.24, 40.11], [0.79, 4.57, 40.11], [0.57, 0.54, 39.51], [7.37, 2.72, 38.9], [4.3, 2.08, 38.9], [1.88, 2.4, 38.25], [0.78, 4.58, 37.64], [2.98, 0.23, 37.64], [0.57, 0.54, 37.03], [4.3, 2.1, 36.38], [7.38, 2.71, 36.37], [1.89, 2.4, 35.77], [0.79, 4.59, 35.16], [2.98, 0.22, 35.16], [0.57, 0.54, 34.51], [7.37, 2.72, 33.9], [4.3, 2.09, 33.9], [1.88, 2.4, 33.29], [2.98, 0.24, 32.64], [0.79, 4.57, 32.64], [0.57, 0.54, 32.05], [7.38, 2.72, 31.43], [4.29, 2.08, 31.42], [1.89, 2.4, 30.75], [0.78, 4.58, 30.19], [3.0, 0.23, 30.17], [0.57, 0.55, 29.51], [4.31, 2.11, 28.88], [7.34, 2.71, 28.91], [1.86, 2.4, 28.32], [0.7, 4.48, 27.62], [3.02, 0.31, 27.51], [3.2, 4.14, 27.08], [4.41, 2.16, 26.51], [2.13, 6.42, 48.66], [4.42, 6.07, 48.26], [5.54, 3.86, 47.68], [3.49, 8.3, 47.73], [3.21, 4.21, 46.94], [2.11, 6.47, 46.38], [6.93, 5.77, 46.39], [4.53, 6.13, 45.77], [3.42, 8.31, 45.1], [5.63, 3.95, 45.09], [3.2, 4.27, 44.52], [6.94, 5.83, 43.86], [2.1, 6.43, 43.86], [4.52, 6.13, 43.24], [3.42, 8.31, 42.64], [5.62, 3.95, 42.64], [3.2, 4.27, 41.99], [2.1, 6.44, 41.38], [6.94, 5.82, 41.38], [4.52, 6.13, 40.77], [5.61, 3.97, 40.11], [3.43, 8.29, 40.11], [3.2, 4.27, 39.51], [2.1, 6.45, 38.9], [6.94, 5.81, 38.9], [4.52, 6.13, 38.25], [3.42, 8.31, 37.64], [5.62, 3.95, 37.64], [3.2, 4.26, 37.03], [6.93, 5.83, 36.38], [2.11, 6.43, 36.37], [4.52, 6.13, 35.77], [3.42, 8.31, 35.16], [5.62, 3.95, 35.16], [3.2, 4.27, 34.51], [2.1, 6.44, 33.9], [6.94, 5.82, 33.9], [4.52, 6.13, 33.29], [5.61, 3.97, 32.64], [3.43, 8.29, 32.64], [3.2, 4.26, 32.05], [2.11, 6.45, 31.41], [6.92, 5.81, 31.42], [4.52, 6.13, 30.77], [3.41, 8.32, 30.19], [5.62, 3.95, 30.2], [3.2, 4.27, 29.54], [6.95, 5.86, 28.88], [2.04, 6.39, 28.88], [4.45, 6.11, 28.36], [3.36, 8.21, 27.65], [5.59, 4.02, 27.68], [5.84, 7.79, 27.1], [6.88, 5.73, 26.5]], "relaxed_positions_A": [[7.89, 5.58, 7.34], [1.96, 2.8, 7.34], [7.9, 2.8, 10.09], [1.97, 5.59, 10.08], [0.0, 0.0, 12.96], [1.98, 2.79, 12.96], [0.0, 2.79, 15.75], [1.98, 0.0, 15.75], [0.0, 0.0, 18.55], [1.98, 2.79, 18.55], [7.85, 2.95, 21.18], [1.98, 0.05, 21.13], [0.3, 0.68, 23.93], [3.4, 1.39, 24.31], [7.89, 11.17, 7.34], [1.96, 8.39, 7.34], [7.9, 8.39, 10.09], [1.97, 0.0, 10.08], [0.0, 5.59, 12.96], [1.98, 8.38, 12.96], [0.0, 8.38, 15.75], [1.98, 5.59, 15.75], [0.0, 5.59, 18.55], [1.98, 8.38, 18.55], [0.02, 8.25, 21.35], [2.02, 5.53, 21.37], [1.48, 3.99, 24.42], [2.12, 9.16, 24.23], [3.94, 5.58, 7.34], [5.91, 2.8, 7.34], [3.95, 2.8, 10.09], [5.92, 5.59, 10.08], [3.95, 0.0, 12.96], [5.93, 2.79, 12.96], [3.95, 2.79, 15.75], [5.93, 0.0, 15.75], [3.95, 0.0, 18.55], [5.93, 2.79, 18.55], [4.02, 2.72, 21.35], [5.94, 11.09, 21.42], [5.46, 10.1, 25.21], [5.99, 3.55, 24.84], [3.94, 11.17, 7.34], [5.91, 8.39, 7.34], [3.95, 8.39, 10.09], [5.92, 0.0, 10.08], [3.95, 5.59, 12.96], [5.93, 8.38, 12.96], [3.95, 8.38, 15.75], [5.93, 5.59, 15.75], [3.95, 5.59, 18.55], [5.93, 8.38, 18.55], [3.95, 8.43, 21.27], [5.88, 5.61, 21.22], [4.1, 6.24, 24.85], [7.68, 6.56, 24.33], [4.79, 10.16, 48.63], [7.08, 9.8, 48.23], [0.29, 7.59, 47.65], [6.15, 0.86, 47.7], [5.87, 7.95, 46.91], [4.77, 10.21, 46.35], [1.68, 9.51, 46.36], [7.19, 9.87, 45.73], [6.07, 0.87, 45.07], [0.38, 7.69, 45.06], [5.86, 8.0, 44.49], [1.69, 9.57, 43.83], [4.76, 10.17, 43.83], [7.18, 9.87, 43.21], [6.08, 0.87, 42.61], [0.37, 7.68, 42.61], [5.86, 8.0, 41.96], [4.76, 10.18, 41.34], [1.69, 9.55, 41.34], [7.18, 9.86, 40.73], [0.37, 7.7, 40.08], [6.08, 0.85, 40.08], [5.86, 8.0, 39.47], [4.76, 10.19, 38.87], [1.69, 9.55, 38.87], [7.18, 9.87, 38.22], [6.07, 0.86, 37.61], [0.37, 7.69, 37.6], [5.86, 8.0, 37.0], [1.68, 9.57, 36.34], [4.77, 10.17, 36.34], [7.18, 9.87, 35.73], [6.08, 0.87, 35.13], [0.37, 7.68, 35.13], [5.86, 8.0, 34.48], [4.76, 10.18, 33.87], [1.69, 9.55, 33.87], [7.18, 9.86, 33.26], [0.37, 7.7, 32.6], [6.08, 0.85, 32.6], [5.86, 8.0, 32.0], [4.77, 10.19, 31.39], [1.68, 9.55, 31.4], [7.18, 9.87, 30.72], [6.07, 0.88, 30.14], [0.37, 7.69, 30.12], [5.85, 8.02, 29.49], [1.68, 9.58, 28.89], [4.74, 10.17, 28.88], [7.15, 9.87, 28.3], [6.05, 0.88, 27.62], [0.31, 7.74, 27.53], [0.58, 0.39, 26.98], [1.63, 9.53, 26.53], [7.42, 2.7, 48.63], [1.81, 2.35, 48.23], [2.92, 0.14, 47.65], [0.88, 4.59, 47.7], [0.6, 0.5, 46.91], [7.4, 2.76, 46.35], [4.32, 2.05, 46.36], [1.92, 2.41, 45.73], [0.8, 4.59, 45.07], [3.01, 0.24, 45.06], [0.59, 0.55, 44.49], [4.33, 2.11, 43.83], [7.39, 2.71, 43.83], [1.91, 2.41, 43.21], [0.81, 4.6, 42.61], [3.01, 0.23, 42.61], [0.59, 0.55, 41.96], [7.39, 2.73, 41.34], [4.32, 2.1, 41.34], [1.91, 2.41, 40.73], [3.0, 0.25, 40.08], [0.81, 4.58, 40.08], [0.59, 0.55, 39.47], [7.4, 2.73, 38.87], [4.32, 2.09, 38.87], [1.91, 2.41, 38.22], [0.8, 4.59, 37.61], [3.01, 0.24, 37.6], [0.59, 0.55, 37.0], [4.32, 2.11, 36.34], [7.4, 2.72, 36.34], [1.91, 2.41, 35.73], [0.81, 4.6, 35.13], [3.01, 0.23, 35.13], [0.59, 0.55, 34.48], [7.39, 2.73, 33.87], [4.32, 2.1, 33.87], [1.91, 2.41, 33.26], [3.0, 0.25, 32.6], [0.81, 4.58, 32.6], [0.6, 0.55, 32.0], [7.4, 2.73, 31.4], [4.32, 2.1, 31.4], [1.9, 2.42, 30.72], [0.79, 4.6, 30.14], [3.01, 0.24, 30.11], [0.58, 0.56, 29.48], [4.3, 2.11, 28.87], [7.38, 2.72, 28.89], [1.87, 2.41, 28.31], [0.72, 4.57, 27.61], [2.97, 0.3, 27.51], [3.18, 4.15, 27.02], [4.35, 2.15, 26.48], [2.15, 6.43, 48.63], [4.45, 6.08, 48.23], [5.56, 3.87, 47.65], [3.51, 8.31, 47.7], [3.23, 4.22, 46.91], [2.14, 6.48, 46.35], [6.95, 5.78, 46.36], [4.55, 6.14, 45.73], [3.44, 8.32, 45.07], [5.65, 3.96, 45.06], [3.22, 4.28, 44.49], [6.96, 5.84, 43.83], [2.12, 6.44, 43.83], [4.54, 6.14, 43.21], [3.44, 8.32, 42.61], [5.64, 3.96, 42.61], [3.22, 4.28, 41.96], [2.12, 6.45, 41.34], [6.96, 5.83, 41.34], [4.54, 6.14, 40.73], [5.64, 3.98, 40.08], [3.45, 8.3, 40.08], [3.23, 4.28, 39.47], [2.13, 6.46, 38.87], [6.96, 5.82, 38.87], [4.54, 6.14, 38.22], [3.44, 8.32, 37.61], [5.64, 3.96, 37.6], [3.22, 4.27, 37.0], [6.95, 5.84, 36.34], [2.13, 6.44, 36.34], [4.54, 6.14, 35.73], [3.44, 8.32, 35.13], [5.64, 3.96, 35.13], [3.22, 4.28, 34.48], [2.12, 6.45, 33.87], [6.96, 5.83, 33.87], [4.54, 6.14, 33.26], [5.64, 3.98, 32.6], [3.45, 8.3, 32.6], [3.23, 4.27, 32.0], [2.13, 6.46, 31.38], [6.95, 5.83, 31.4], [4.54, 6.14, 30.74], [3.44, 8.32, 30.14], [5.63, 3.96, 30.15], [3.21, 4.28, 29.5], [6.94, 5.85, 28.88], [2.08, 6.41, 28.86], [4.48, 6.13, 28.32], [3.35, 8.28, 27.62], [5.57, 4.01, 27.63], [5.79, 7.8, 27.03], [6.87, 5.76, 26.49]], "largest_force_eV_per_A": 0.038}, "notes_on_the_results": {"warnings": ["Alone, the slab of CrSi₂ has states deep in its gap, as a face that isn't fully reconstructed does. Its bare levels, the dipole and the work may therefore be far from a real surface's, and so may the line-up where the crystals hardly bond.", "The joined cell has next to no gap in r²SCAN, so the offsets depend on how the states there are filled.", "The joined cell has rearranged, moving an atom of Br in TlBr by 2.5 Å, and another search could end elsewhere.", "The comparison with measurements had no search of the whole zone, and took every spin–orbit shift from r²SCAN, so it doesn't test how the edges of TlBr are found here."], "why_null": "Values of valence_offset_eV, conduction_offset_eV, work_of_separation_J_per_m2, interface_dipole_eV and alignment that aren't known to be sound are left out."}, "run_times": ["structure search with the learned potential PET-MAD and D3 (218 atoms): 495 s on 16 vCPUs (AMD EPYC).", "r²SCAN+rVV10 potentials and edges of a bulk crystal in our DFT code, 2 runs (2 to 9 atoms): 5 to 7 s each on 16 vCPUs (AMD EPYC, Intel Xeon).", "HSE06 band edges of a bulk crystal in our DFT code, 2 runs (2 to 9 atoms): 5 to 22 s each on 16 vCPUs (AMD EPYC, Intel Xeon).", "r²SCAN+rVV10 relaxation of a slab in our DFT code, 3 runs (56 to 218 atoms): 28 to 911 s each on 16 vCPUs (AMD EPYC, Intel Xeon).", "r²SCAN+rVV10 single point of a slab in our DFT code, 3 runs (56 to 218 atoms): 19 to 375 s each on 16 vCPUs (AMD EPYC, Intel Xeon).", "HSE06 band edges of TlBr, at listed points and over the zone, in our DFT code (2 atoms): 7 s on 16 vCPUs (AMD EPYC).", "HSE06 band edges of TlBr over the zone, without and with spin–orbit coupling, each started from r²SCAN, in our DFT code (2 atoms): 58 s on 16 vCPUs (Intel Xeon).", "HSE06 band edges of CrSi₂, at listed points and over the zone, in our DFT code (9 atoms): 12 s on 16 vCPUs (AMD EPYC)."]}